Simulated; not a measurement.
{"formula": "V3InC", "space_group": "Cmcm", "property": "magnetocrystalline anisotropy and orbital moments", "method": {"name": "r²SCAN with spin–orbit coupling, in the projected form, by second variation, summed by tetrahedra, without the spins' canting", "program": "dft", "known_error": "On 20 ferromagnetic metals in our tests, given their measured structures and orders, it had the measured easy direction for 16 and the anisotropy constant within a factor of two for 10, but another order can reverse its sign. r²SCAN has no unique form for spins that can tilt. On 60 random magnets with small cells, in the DFT code but with smearing, older PAW data and coarser k-meshes, the spin–orbit part in its multicollinear form, which we trust less, differed from the projected form's by a median of 21%, and had the other sign for 6."}, "notes": ["In the calculated order, spins are opposed in all of the V2–V2 pairs at 2.58 Å and in none of the V1–V2 pairs at 2.74 Å. An element's sites are numbered as they come in the structure. The real crystal's pattern can be another.", "The anisotropy is for 0 K, and includes the dipolar energy. We haven't tested the orbital moments against measurements.", "The remaining notes are on the crystal's structure and ground state.", "r²SCAN can give a metal moments that are too large, or that the real one lacks, and can choose the wrong order."], "structure": {"cell": {"a": 3.009, "b": 11.046, "c": 8.23}, "sites": [["V", "4c", 0, 0.0198, 0.25], ["V", "8f", 0, 0.3868, 0.0375], ["In", "4c", 0, 0.741, 0.25], ["C", "4a", 0, 0, 0]], "relaxed_in": "r²SCAN", "starting_structure": "a guess, made by putting other elements into a known structure and scaling its cell"}, "values": {"anisotropy_constant_MJ_per_m3": 0.042, "anisotropy_energy_meV_per_magnetic_atom": 0.006, "easy_axis": "c", "hard_axis": "b", "direction_is_clear_of_the_k_point_error": true, "orbital_moments_μB": {"spins along c": {"V1": -0.023, "V2": -0.011}, "spins along a": {"V1": -0.017, "V2": -0.011}}}, "ground_state": {"method": "r²SCAN", "program": "dft", "energy_above_hull_meV_per_atom": 94, "magnetic_order": "antiferromagnetic", "kind_of_order_is_decided_in_this_method": false}, "notes_on_the_results": {"notes": ["Spin–orbit coupling is added to the collinear state by second variation. In r²SCAN the spin moments within atomic spheres are V1 ±0.69, V2 ±0.47 μB.", "The easiest direction is c. Spins along a cost 0.0060 meV per magnetic atom more, and along b, the hardest, 0.0399. The barrier between the first two is K = 0.042 MJ/m³, to within about 0.007 from the k-points and how they are summed.", "In meV per magnetic atom, the energy along a less that along c is made of +0.0103 from spin–orbit coupling in second variation with smearing, −0.0002 from removing the smearing and −0.0040 from the dipolar fields between the atoms (without a sample's shape). Half the change in each element's spin–orbit energy is V +0.0121, In −0.0020, C +0.0000. That splits what two elements cause together equally between them, and would add up to the first part if second order were exact.", "Orbital moments are means over a site's atoms, projected on orthogonalised (Löwdin) atomic orbitals, in second variation, and positive where parallel to the atom's spin.", "The dipolar part is summed over the spin density of the run without spin–orbit coupling. It leaves out each atom's field on itself, taking an atom to be all the points that lie nearest to it. With touching spheres as the atoms, it would be −0.0037 meV per magnetic atom, in place of −0.0040.", "In its projected form, r²SCAN sees the spin density only along the direction that is being tested, so a tilt of the spins away from that direction has no exchange field. Symmetry lets the spins cant when they lie along some of these directions. The projected form leaves out the energy of that canting, which can exceed the whole anisotropy, and reverse its sign.", "The finest k-mesh has 1,296 points. The directions' energies are summed on it by tetrahedra, which have no smearing but converge more slowly with the k-mesh. The density, the spin and orbital moments and the elements' shares have a Gaussian smearing of 0.1 eV. The PAW data and the cutoff, of 429 eV, are the defaults of the DFT code."]}, "run_times": {"this_property": ["r²SCAN single point (20 atoms, 162 k-points, spin-polarised): 32 s on 8 vCPUs (Intel Xeon).", "NumPy and SciPy, dipolar sum over the spin density: 8 s on 8 vCPUs (Intel Xeon).", "r²SCAN single point with force-theorem magnetic anisotropy, continued from the converged state (20 atoms, 162 k-points, 1,296-point k-mesh for the non-self-consistent bands, spin-polarised): 10 min on 8 vCPUs (Intel Xeon).", "Together these used 86 vCPU-minutes."]}}